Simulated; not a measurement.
{"series": "Core-level shifts of the host's atoms around a guest on a site of Zn in wurtzite ZnO", "what_changes": "the guest and the charge, and with them at times the shape or the kind of site", "about": "These values are gathered from the members' own records, and the series may have further members that aren't given here. A pair of members is compared in the methods that have both. The methods disagree on it if two put it in opposite orders, each by more than any stated margin, and it's otherwise too close to tell if one is within that margin. Signs are counted likewise. A percentage is null where the mean size is within the margin. Agreement between methods doesn't show that they're right.", "quantities": [{"quantity": "the O 1s shift of any O that is bonded to H, or else of the defect's own O, or else of the one whose bonds it changes most, or if our count of bonds finds none, of the one within 5.5 Å that has the largest initial-state shift, against its own site in the perfect crystal (or, if it's on none, the mean of the sites), in eV", "methods_and_checks": ["Each is a ΔSCF shift in VASP, with a whole core hole, on r²SCAN's structure in a cell of 140 sites, and is positive for a higher binding energy. A small v is a vacancy. This method missed its lab check: r²SCAN's shifts of hosts' atoms were a mean 56% off those measured for the same bonds at surfaces, at interfaces and in films, mostly too large at charged defects and too small at neutral ones, and its shifts of guests were 89% off. That of Si–H in silicon had the wrong sign, and no metal's line was checked."], "members": [{"member": "Ag_Zn(-1)", "note": "The O is on or near a site of its own, 2.3 Å from the nearest part of the defect, and has 3 Zn at 1.91 to 1.92 Å and 1 Ag at 2.30 Å.", "r²SCAN": -1.07, "HSE06": -1.09, "PBEsol": -1.0}, {"member": "Al_Zn(+1)", "note": "The O is on or near a site of its own, 1.8 Å from the nearest part of the defect, and has 1 Al at 1.79 Å and 3 Zn at 2.05 to 2.06 Å.", "r²SCAN": 1.01, "HSE06": 1.06, "PBEsol": 0.92}, {"member": "As_Zn(+1)", "note": "The O is on or near a site of its own, 1.8 Å from the nearest part of the defect, and has 1 As at 1.84 Å and 3 Zn at 2.07 to 2.13 Å.", "r²SCAN": 1.42, "HSE06": 1.5, "PBEsol": 1.29}, {"member": "As_Zn(+3)", "note": "The O is on or near a site of its own, 1.7 Å from the nearest part of the defect, and has 1 As at 1.72 Å and 3 Zn at 2.21 to 2.24 Å.", "r²SCAN": 3.06, "HSE06": 3.28, "PBEsol": 2.8}, {"member": "Au_Zn(+1)", "note": "The O is on or near a site of its own, 2.1 Å from the nearest part of the defect, and has 3 Zn at 2.00 to 2.08 Å and 1 Au at 2.06 Å. Another O's initial-state shift in r²SCAN is the other way, -0.58 eV against this one's +1.29. With the hole the far atoms feel only part of the charge that they do of a hole in the perfect crystal (72% in PBEsol). So some charge may have fallen towards that hole, or another final state may lie close by, and this shift is less sure.", "r²SCAN": 0.77, "HSE06": 0.92, "PBEsol": 0.74}, {"member": "Au_Zn(-1)", "note": "The O is on or near a site of its own, 2.1 Å from the nearest part of the defect, and has 3 Zn at 1.92 to 2.00 Å and 1 Au at 2.06 Å.", "r²SCAN": -0.47, "HSE06": -0.47, "PBEsol": -0.41}, {"member": "Bi_Zn(+1)", "note": "The O is on or near a site of its own, 2.2 Å from the nearest part of the defect, and has 3 Zn at 1.99 to 2.01 Å and 1 Bi at 2.21 Å.", "r²SCAN": 0.39, "HSE06": 0.42, "PBEsol": 0.39}, {"member": "Cd_Zn(0)", "note": "The O is on or near a site of its own, 2.2 Å from the nearest part of the defect, and has 3 Zn at 1.95 to 1.96 Å and 1 Cd at 2.16 Å.", "r²SCAN": -0.19, "HSE06": -0.17, "PBEsol": -0.18}, {"member": "Ga_Zn(+1)", "note": "The O is on or near a site of its own, 1.9 Å from the nearest part of the defect, and has 1 Ga at 1.87 Å and 3 Zn at 2.03 to 2.04 Å.", "r²SCAN": 1.03, "HSE06": 1.09, "PBEsol": 0.96}, {"member": "Ge_Zn(+2)", "note": "The O is on or near a site of its own, 1.8 Å from the nearest part of the defect, and has 1 Ge at 1.79 Å and 3 Zn at 2.11 to 2.13 Å.", "r²SCAN": 2.05, "HSE06": 2.19, "PBEsol": 1.91}, {"member": "Hf_Zn(+2)", "note": "The O is on or near a site of its own, 2.0 Å from the nearest part of the defect, and has 1 Hf at 1.97 Å and 3 Zn at 2.08 Å.", "r²SCAN": 1.6, "HSE06": 1.7, "PBEsol": 1.48}, {"member": "Hg_Zn(0)", "note": "The O is on or near a site of its own, 2.2 Å from the nearest part of the defect, and has 3 Zn at 1.96 Å and 1 Hg at 2.24 Å.", "r²SCAN": -0.28, "HSE06": -0.23, "PBEsol": -0.26}, {"member": "In_Zn(+1)", "note": "The O is on or near a site of its own, 2.1 Å from the nearest part of the defect, and has 3 Zn at 2.00 to 2.02 Å and 1 In at 2.06 Å.", "r²SCAN": 0.79, "HSE06": 0.86, "PBEsol": 0.72}, {"member": "Ir_Zn(+3)", "note": "The O is on or near a site of its own, 1.9 Å from the nearest part of the defect, and has 1 Ir at 1.88 Å and 3 Zn at 2.11 to 2.18 Å. With the hole the lowest empty level lies only 0.08 eV in r²SCAN and 0.09 eV in PBEsol above the highest filled one, at this k-point, and the far atoms feel only part of the charge that they do of a hole in the perfect crystal (57% in r²SCAN and 58% in PBEsol). So some charge may have fallen towards that hole, or another final state may lie close by, and this shift is less sure.", "r²SCAN": 2.42, "HSE06": 2.82, "PBEsol": 2.27}, {"member": "K_Zn(-1)", "note": "The O is on or near a site of its own, 2.4 Å from the nearest part of the defect, and has 3 Zn at 1.90 to 1.91 Å and 1 K at 2.42 Å.", "r²SCAN": -1.22, "HSE06": -1.26, "PBEsol": -1.18}, {"member": "Li_Zn(-1)", "note": "The O is on or near a site of its own, 2.0 Å from the nearest part of the defect, and has 3 Zn at 1.92 to 1.93 Å and 1 Li at 1.98 Å.", "r²SCAN": -0.97, "HSE06": -1.01, "PBEsol": -0.94}, {"member": "Mg_Zn(0)", "note": "The O is on or near a site of its own, 2.0 Å from the nearest part of the defect, and has 1 Mg at 1.95 Å and 3 Zn at 1.97 to 1.98 Å.", "r²SCAN": -0.07, "HSE06": -0.07, "PBEsol": -0.1}, {"member": "Mo_Zn(+4)", "note": "The O is on or near a site of its own, 1.8 Å from the nearest part of the defect, and has 1 Mo at 1.81 Å and 2 Zn at 2.17 Å. With the hole the lowest empty level lies only 0.07 eV in r²SCAN and 0.09 eV in PBEsol above the highest filled one, at this k-point. So some charge may have fallen towards that hole, or another final state may lie close by, and this shift is less sure.", "r²SCAN": 2.9, "HSE06": 3.19, "PBEsol": 2.7}, {"member": "Na_Zn(-1)", "note": "The O is on or near a site of its own, 2.2 Å from the nearest part of the defect, and has 3 Zn at 1.91 to 1.92 Å and 1 Na at 2.18 Å.", "r²SCAN": -1.08, "HSE06": -1.12, "PBEsol": -1.05}, {"member": "Nb_Zn(+3)", "note": "The O is on or near a site of its own, 1.9 Å from the nearest part of the defect, and has 1 Nb at 1.89 Å and 3 Zn at 2.09 to 2.22 Å.", "r²SCAN": 2.1, "HSE06": 2.25, "PBEsol": 1.95}, {"member": "Os_Zn(+2)", "note": "The O is on or near a site of its own, 1.9 Å from the nearest part of the defect, and has 1 Os at 1.91 Å and 3 Zn at 2.06 to 2.11 Å.", "r²SCAN": 1.71, "HSE06": 1.82, "PBEsol": 1.66}, {"member": "P_Zn(+3)", "note": "The O is on or near a site of its own, 1.6 Å from the nearest part of the defect, and has 1 P at 1.57 Å and 1 Zn at 2.25 Å.", "r²SCAN": 3.15, "HSE06": 3.3, "PBEsol": 2.9}, {"member": "Pb_Zn(0)", "note": "The O is on or near a site of its own, 2.4 Å from the nearest part of the defect, and has 3 Zn at 1.96 Å and 1 Pb at 2.35 Å.", "r²SCAN": -0.54, "HSE06": -0.56, "PBEsol": -0.46}, {"member": "Ru_Zn(+2)", "note": "The O is on or near a site of its own, 1.9 Å from the nearest part of the defect, and has 1 Ru at 1.89 Å and 3 Zn at 2.05 to 2.11 Å.", "r²SCAN": 1.56, "HSE06": 1.72, "PBEsol": 1.49}, {"member": "Sb_Zn(+1)", "note": "The O is on or near a site of its own, 2.0 Å from the nearest part of the defect, and has 1 Sb at 2.04 Å and 3 Zn at 2.08 to 2.09 Å.", "r²SCAN": 1.06, "HSE06": 1.11, "PBEsol": 0.96}, {"member": "Sb_Zn(+3)", "note": "The O is on or near a site of its own, 1.9 Å from the nearest part of the defect, and has 1 Sb at 1.93 Å and 3 Zn at 2.08 to 2.16 Å.", "r²SCAN": 2.3, "HSE06": 2.49, "PBEsol": 2.12}, {"member": "Sc_Zn(+1)", "note": "The O is on or near a site of its own, 2.0 Å from the nearest part of the defect, and has 1 Sc at 2.00 Å and 3 Zn at 2.02 Å.", "r²SCAN": 0.69, "HSE06": 0.75, "PBEsol": 0.63}, {"member": "Si_Zn(+2)", "note": "The O is on or near a site of its own, 1.7 Å from the nearest part of the defect, and has 1 Si at 1.66 Å and 3 Zn at 2.14 to 2.15 Å.", "r²SCAN": 2.08, "HSE06": 2.18, "PBEsol": 1.91}, {"member": "Sn_Zn(+2)", "note": "The O is on or near a site of its own, 2.0 Å from the nearest part of the defect, and has 1 Sn at 1.97 Å and 3 Zn at 2.07 to 2.09 Å.", "r²SCAN": 1.78, "HSE06": 1.95, "PBEsol": 1.63}, {"member": "Ta_Zn(+3)", "note": "The O is on or near a site of its own, 1.9 Å from the nearest part of the defect, and has 1 Ta at 1.90 Å and 3 Zn at 2.08 to 2.21 Å.", "r²SCAN": 2.16, "HSE06": 2.29, "PBEsol": 2.02}, {"member": "Ti_Zn(+2)", "note": "The O is on or near a site of its own, 1.8 Å from the nearest part of the defect, and has 1 Ti at 1.84 Å and 3 Zn at 2.10 Å.", "r²SCAN": 1.61, "HSE06": 1.74, "PBEsol": 1.48}, {"member": "V_Zn(+3)", "note": "The O is on or near a site of its own, 1.7 Å from the nearest part of the defect, and has 1 V at 1.74 Å and 3 Zn at 2.19 Å. With the hole the lowest empty level lies only 0.16 eV in r²SCAN and 0.17 eV in PBEsol above the highest filled one, at this k-point, and the far atoms feel only part of the charge that they do of a hole in the perfect crystal (59% in r²SCAN and 74% in PBEsol). So some charge may have fallen towards that hole, or another final state may lie close by, and this shift is less sure.", "r²SCAN": 2.43, "HSE06": 2.69, "PBEsol": 2.23}, {"member": "Y_Zn(+1)", "note": "The O is on or near a site of its own, 2.2 Å from the nearest part of the defect, and has 3 Zn at 2.00 Å and 1 Y at 2.15 Å.", "r²SCAN": 0.55, "HSE06": 0.6, "PBEsol": 0.5}, {"member": "Zr_Zn(+2)", "note": "The O is on or near a site of its own, 2.0 Å from the nearest part of the defect, and has 1 Zr at 1.99 Å and 3 Zn at 2.08 Å.", "r²SCAN": 1.52, "HSE06": 1.62, "PBEsol": 1.41}], "agreement": {"margin": 0.1, "all methods": {"on_each_member's_sign": {"agree": 33, "disagree": 0, "too_close_to_tell": 1}, "on_each_pair's_order": {"agree": 530, "disagree": 0, "too_close_to_tell": 31}}, "HSE06 against r²SCAN": {"on_each_member's_sign": {"agree": 33, "disagree": 0, "too_close_to_tell": 1}, "on_each_pair's_order": {"agree": 531, "disagree": 0, "too_close_to_tell": 30}, "mean_difference": 0.0974, "mean_absolute_difference_as_percent_of_the_mean_size": 7.6, "mean_absolute_difference_in_changes_between_members_as_percent_of_their_mean_size": 7.6}, "PBEsol against r²SCAN": {"on_each_member's_sign": {"agree": 33, "disagree": 0, "too_close_to_tell": 1}, "on_each_pair's_order": {"agree": 532, "disagree": 0, "too_close_to_tell": 29}, "mean_difference": -0.0812, "mean_absolute_difference_as_percent_of_the_mean_size": 7.2, "mean_absolute_difference_in_changes_between_members_as_percent_of_their_mean_size": 7.3}}}, {"quantity": "the Zn 2p shift of the defect's own Zn, or else of the one whose bonds it changes most, or if our count of bonds finds none, of the one within 5.5 Å that has the largest initial-state shift, against its own site in the perfect crystal (or, if it's on none, the mean of the sites), in eV", "methods_and_checks": ["Each is a ΔSCF shift in VASP, with a whole core hole, on r²SCAN's structure in a cell of 140 sites, and is positive for a higher binding energy. A small v is a vacancy. This method missed its lab check: r²SCAN's shifts of hosts' atoms were a mean 56% off those measured for the same bonds at surfaces, at interfaces and in films, mostly too large at charged defects and too small at neutral ones, and its shifts of guests were 89% off. That of Si–H in silicon had the wrong sign, and no metal's line was checked."], "members": [{"member": "Ag_Zn(-1)", "note": "The Zn is on or near a site of its own, 3.2 Å from the nearest part of the defect, and has 4 O at 1.91 to 1.99 Å. It was chosen for its initial-state shift.", "r²SCAN": -0.54, "HSE06": -0.56, "PBEsol": -0.52}, {"member": "Al_Zn(+1)", "note": "The Zn is on or near a site of its own, 3.2 Å from the nearest part of the defect, and has 4 O at 1.95 to 2.05 Å. It was chosen for its initial-state shift.", "r²SCAN": 0.58, "HSE06": 0.6, "PBEsol": 0.55}, {"member": "As_Zn(+1)", "note": "The Zn is on or near a site of its own, 3.2 Å from the nearest part of the defect, and has 4 O at 1.94 to 2.12 Å. It was chosen for its initial-state shift.", "r²SCAN": 0.83, "HSE06": 0.86, "PBEsol": 0.78}, {"member": "As_Zn(+3)", "note": "The Zn is on or near a site of its own, 3.4 Å from the nearest part of the defect, and has 4 O at 1.92 to 2.24 Å.", "r²SCAN": 1.52, "HSE06": 1.58, "PBEsol": 1.44}, {"member": "Au_Zn(+1)", "note": "The Zn is on or near a site of its own, 5.4 Å from the nearest part of the defect, and has 3 O at 1.90 Å.", "r²SCAN": 1.18, "HSE06": 1.25, "PBEsol": 1.09}, {"member": "Au_Zn(-1)", "note": "The Zn is on or near a site of its own, 3.9 Å from the nearest part of the defect, and has 4 O at 1.90 to 2.02 Å. It was chosen for its initial-state shift.", "r²SCAN": -0.62, "HSE06": -0.65, "PBEsol": -0.58}, {"member": "Bi_Zn(+1)", "note": "The Zn is on or near a site of its own, 3.3 Å from the nearest part of the defect, and has 4 O at 1.94 to 2.00 Å. It was chosen for its initial-state shift.", "r²SCAN": 0.5, "HSE06": 0.5, "PBEsol": 0.49}, {"member": "Bi_Zn(+3)", "note": "The Zn is on or near a site of its own, 5.3 Å from the nearest part of the defect, and has 3 O at 1.90 to 1.91 Å.", "r²SCAN": 1.65, "HSE06": 1.74, "PBEsol": 1.56}, {"member": "Cd_Zn(0)", "note": "The Zn is on or near a site of its own, 5.2 Å from the nearest part of the defect, and has 4 O at 1.97 to 1.99 Å. It was chosen for its initial-state shift.", "r²SCAN": 0.05, "HSE06": 0.06, "PBEsol": 0.04}, {"member": "Ga_Zn(+1)", "note": "The Zn is on or near a site of its own, 3.3 Å from the nearest part of the defect, and has 4 O at 1.95 to 2.03 Å. It was chosen for its initial-state shift.", "r²SCAN": 0.54, "HSE06": 0.56, "PBEsol": 0.51}, {"member": "Ge_Zn(+2)", "note": "The Zn is on or near a site of its own, 3.3 Å from the nearest part of the defect, and has 4 O at 1.93 to 2.11 Å. It was chosen for its initial-state shift.", "r²SCAN": 1.06, "HSE06": 1.1, "PBEsol": 1.01}, {"member": "Hf_Zn(+2)", "note": "The Zn is on or near a site of its own, 3.3 Å from the nearest part of the defect, and has 4 O at 1.93 to 2.09 Å. It was chosen for its initial-state shift.", "r²SCAN": 1.04, "HSE06": 1.07, "PBEsol": 0.99}, {"member": "Hg_Zn(0)", "note": "The Zn is on or near a site of its own, 5.2 Å from the nearest part of the defect, and has 4 O at 1.97 to 1.99 Å. It was chosen for its initial-state shift.", "r²SCAN": 0.05, "HSE06": 0.05, "PBEsol": 0.04}, {"member": "In_Zn(+1)", "note": "The Zn is on or near a site of its own, 3.3 Å from the nearest part of the defect, and has 4 O at 1.95 to 2.02 Å. It was chosen for its initial-state shift.", "r²SCAN": 0.5, "HSE06": 0.52, "PBEsol": 0.47}, {"member": "Ir_Zn(+3)", "note": "The Zn is on or near a site of its own, 5.3 Å from the nearest part of the defect, and has 3 O at 1.90 Å.", "r²SCAN": 1.65, "HSE06": 1.72, "PBEsol": 1.57}, {"member": "K_Zn(-1)", "note": "The Zn is on or near a site of its own, 5.0 Å from the nearest part of the defect, and has 4 O at 1.98 to 2.04 Å. It was chosen for its initial-state shift.", "r²SCAN": -0.4, "HSE06": -0.42, "PBEsol": -0.41}, {"member": "Li_Zn(-1)", "note": "The Zn is on or near a site of its own, 3.2 Å from the nearest part of the defect, and has 4 O at 1.93 to 2.01 Å. It was chosen for its initial-state shift.", "r²SCAN": -0.51, "HSE06": -0.53, "PBEsol": -0.48}, {"member": "Mg_Zn(0)", "note": "The Zn is on or near a site of its own, 3.2 Å from the nearest part of the defect, and has 4 O at 1.97 to 1.98 Å. It was chosen for its initial-state shift.", "r²SCAN": 0.02, "HSE06": 0.01, "PBEsol": 0.02}, {"member": "Mo_Zn(+4)", "note": "The Zn is on or near a site of its own, 3.3 Å from the nearest part of the defect, and has 4 O at 1.90 to 2.37 Å.", "r²SCAN": 2.05, "HSE06": 2.15, "PBEsol": 1.95}, {"member": "Na_Zn(-1)", "note": "The Zn is on or near a site of its own, 3.2 Å from the nearest part of the defect, and has 4 O at 1.91 to 1.99 Å. It was chosen for its initial-state shift.", "r²SCAN": -0.53, "HSE06": -0.55, "PBEsol": -0.5}, {"member": "Nb_Zn(+3)", "note": "The Zn is on or near a site of its own, 5.4 Å from the nearest part of the defect, and has 3 O at 1.90 Å.", "r²SCAN": 1.65, "HSE06": 1.72, "PBEsol": 1.56}, {"member": "Os_Zn(+2)", "note": "The Zn is on or near a site of its own, 5.3 Å from the nearest part of the defect, and has 3 O at 1.90 Å. With the hole the lowest empty level lies only 0.07 eV in PBEsol above the highest filled one, at this k-point. So some charge may have fallen towards that hole, or another final state may lie close by, and this shift is less sure.", "r²SCAN": 1.41, "HSE06": 1.47, "PBEsol": 1.32}, {"member": "P_Zn(+3)", "note": "The Zn is on or near a site of its own, 3.3 Å from the nearest part of the defect, and has 4 O at 1.92 to 2.26 Å.", "r²SCAN": 1.6, "HSE06": 1.66, "PBEsol": 1.53}, {"member": "Pb_Zn(+2)", "note": "The Zn is on or near a site of its own, 3.3 Å from the nearest part of the defect, and has 4 O at 1.93 to 2.07 Å. It was chosen for its initial-state shift.", "r²SCAN": 0.96, "HSE06": 1.02, "PBEsol": 0.9}, {"member": "Ru_Zn(+2)", "note": "The Zn is on or near a site of its own, 5.3 Å from the nearest part of the defect, and has 3 O at 1.90 to 1.91 Å.", "r²SCAN": 1.41, "HSE06": 1.48, "PBEsol": 1.32}, {"member": "Sb_Zn(+1)", "note": "The Zn is on or near a site of its own, 3.5 Å from the nearest part of the defect, and has 4 O at 1.95 to 2.08 Å. It was chosen for its initial-state shift.", "r²SCAN": 0.68, "HSE06": 0.69, "PBEsol": 0.64}, {"member": "Sb_Zn(+3)", "note": "The Zn is on or near a site of its own, 5.4 Å from the nearest part of the defect, and has 3 O at 1.90 Å.", "r²SCAN": 1.66, "HSE06": 1.72, "PBEsol": 1.57}, {"member": "Sc_Zn(+1)", "note": "The Zn is on or near a site of its own, 3.2 Å from the nearest part of the defect, and has 4 O at 1.95 to 2.02 Å. It was chosen for its initial-state shift.", "r²SCAN": 0.52, "HSE06": 0.54, "PBEsol": 0.5}, {"member": "Si_Zn(+2)", "note": "The Zn is on or near a site of its own, 3.3 Å from the nearest part of the defect, and has 4 O at 1.94 to 2.14 Å. It was chosen for its initial-state shift.", "r²SCAN": 1.12, "HSE06": 1.16, "PBEsol": 1.06}, {"member": "Sn_Zn(+2)", "note": "The Zn is on or near a site of its own, 3.3 Å from the nearest part of the defect, and has 4 O at 1.93 to 2.09 Å. It was chosen for its initial-state shift.", "r²SCAN": 1.01, "HSE06": 1.05, "PBEsol": 0.95}, {"member": "Ta_Zn(+3)", "note": "The Zn is on or near a site of its own, 5.4 Å from the nearest part of the defect, and has 3 O at 1.90 Å.", "r²SCAN": 1.66, "HSE06": 1.73, "PBEsol": 1.57}, {"member": "Ti_Zn(+2)", "note": "The Zn is on or near a site of its own, 3.3 Å from the nearest part of the defect, and has 4 O at 1.94 to 2.10 Å. It was chosen for its initial-state shift.", "r²SCAN": 1.04, "HSE06": 1.07, "PBEsol": 0.99}, {"member": "V_Zn(+3)", "note": "The Zn is on or near a site of its own, 3.3 Å from the nearest part of the defect, and has 4 O at 1.92 to 2.23 Å.", "r²SCAN": 1.51, "HSE06": 1.57, "PBEsol": 1.43}, {"member": "Y_Zn(+1)", "note": "The Zn is on or near a site of its own, 3.2 Å from the nearest part of the defect, and has 4 O at 1.94 to 2.01 Å. It was chosen for its initial-state shift.", "r²SCAN": 0.53, "HSE06": 0.55, "PBEsol": 0.5}, {"member": "Zr_Zn(+2)", "note": "The Zn is on or near a site of its own, 3.3 Å from the nearest part of the defect, and has 4 O at 1.93 to 2.08 Å. It was chosen for its initial-state shift.", "r²SCAN": 1.04, "HSE06": 1.07, "PBEsol": 0.99}], "agreement": {"margin": 0.1, "all methods": {"on_each_member's_sign": {"agree": 32, "disagree": 0, "too_close_to_tell": 3}, "on_each_pair's_order": {"agree": 522, "disagree": 0, "too_close_to_tell": 73}}, "HSE06 against r²SCAN": {"on_each_member's_sign": {"agree": 32, "disagree": 0, "too_close_to_tell": 3}, "on_each_pair's_order": {"agree": 529, "disagree": 0, "too_close_to_tell": 66}, "mean_difference": 0.0326, "mean_absolute_difference_as_percent_of_the_mean_size": 4.1, "mean_absolute_difference_in_changes_between_members_as_percent_of_their_mean_size": 4.6}, "PBEsol against r²SCAN": {"on_each_member's_sign": {"agree": 32, "disagree": 0, "too_close_to_tell": 3}, "on_each_pair's_order": {"agree": 523, "disagree": 0, "too_close_to_tell": 72}, "mean_difference": -0.0449, "mean_absolute_difference_as_percent_of_the_mean_size": 5.4, "mean_absolute_difference_in_changes_between_members_as_percent_of_their_mean_size": 5.3}}}]}